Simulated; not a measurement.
{"material": "Cmcm HfSi₂(010) on I4/mmm Ba₂SnO₄(001)", "family": "metals on semiconductors and insulators", "design": {"substrate": "Ba2SnO4", "film": "HfSi2", "fit": 1}, "method": "One abrupt interface between two stoichiometric slabs in vacuum, at 0 K, with the film strained to the substrate. Indices are on the axes of each space group's standard setting. Each crystal was relaxed beforehand in r²SCAN+rVV10 in VASP. The learned potential PET-MAD ranked its faces and endings, and with D3 chose the arrangement, and but for magnetic metals and some other magnets set the film's thinning and inner displacements and each slab's far face, which DFT holds as they are. r²SCAN+rVV10 in our DFT code (PAW, 480 eV, dipole correction) relaxed up to 6 Å on each side of the interface, and the same atoms of each slab alone, for up to three pairs of endings. The values are those of the pair with the highest work of separation less the cost of its two cuts, which is the potential's less what the bare slabs gain in DFT. Band edges are those of the unstrained bulk crystals in HSE06, plus any spin–orbit shift from r²SCAN in VASP, lined up by the atoms' potentials in each slab's middle, and followed to the interface along any field there.", "check_against_measurements": {"summary": "The barriers were compared with published measurements on 249 pairs, whatever face was measured and with a pair's two barriers related by its measured gap, and were 0.45 eV off for electrons and 0.53 for holes (root mean square), with the largest misses on wide gaps. Their differences between two substrates under one metal beat predicting none, though for electrons only narrowly without the gaps of over 5 eV, but those between two metals on one substrate didn't: they were 0.44 eV off against 0.38, though 70% of those measured at 0.2 eV or more had the right sign. The works were compared with those of 62 pairs, mostly from liquid drops on ceramics or glass and then raised by 28% (the median by which the solid metals' calculated surface energies exceed their liquids' measured surface tensions), and were 0.76 J/m² too high on average, most of all on nitrides, SiC and diamond, and their differences were worse than predicting none (1.04 against 0.54 J/m²). The dipole is unchecked. Where two metals' barriers were calculated to differ by 0.65 eV or more, the measured difference was typically a third of that, so a ranking of metals is the calculation's, and may not hold in real contacts. The 25 electron barriers that were calculated at 0.6 eV or less, with 1.5 eV or more for holes, were 0.5 eV too low on average. About a fifth of the library was added after this comparison: most of its magnets, ordered alloys and semimetals, every crystal of over 24 atoms, and those with Pr, Nd or a noble gas. Eleven electron barriers with those metals, seven of them Cr's, were then 0.77 eV off, or 0.43 without Cr on BN, which was 2.2 eV too low. Three more were stopped unfinished.", "properties": {"electron barrier": {"bar": "missed, with an error in a change of substrate of 0.63 eV, against a bar of 0.40 and 1.31 for predicting no change", "least_change_taken_as_resolved": "0.65 eV"}, "hole barrier": {"bar": "missed, with an error in a change of substrate of 0.80 eV, against a bar of 0.40 and 1.71 for predicting no change", "least_change_taken_as_resolved": "0.8 eV"}}, "failed": {"a barrier's change between two metals on one substrate": "an error of 0.44 eV, against a bar of 0.40 and 0.38 for predicting no change", "work of separation": "an error in a change of 1.04 J/m², against a bar of 0.45 and 0.54 for predicting no change"}}, "known_limit": "Against measurements of liquid metals on crystals with a gap, this method's works of separation did worse than predicting no change. They are those of ideal, clean faces, and can be many times the measured ones, above all on diamond, SiC and nitrides. Our DFT code often warns that a k-mesh, which is shifted off Γ, lacks the crystal's symmetry. For 107 bulk crystals with that warning, the HSE06 gaps were within 0.1 eV of VASP's. Its effect on the slabs is untested.", "warnings": ["Nothing tests how far the two crystals would react in time, or whether this interface could be grown. Other faces, endings or oxygen contents can give very different values."], "caution": "Some of these results are doubtful; see the notes after them.", "substrate": {"formula": "Ba2SnO4", "space_group": "I4/mmm", "lattice_lengths_A": [4.144, 4.144, 13.277], "face": "(001)", "cells_in_the_ending": 1, "outer_planes_before_relaxing": "BaO, SnO₂ at 2.1 Å", "on_the_relaxed_bare_face": "each element's outermost atom lies at a depth of 0.0 Å for O, 0.1 Å for Ba and 2.0 Å for Sn", "hse06_gap_eV": 4.42, "r2scan_rvv10_gap_without_spin_orbit_coupling_eV": 3.47, "spin_orbit_coupling_included": true, "bare_ionisation_energy_eV": 4.86, "bare_electron_affinity_eV": 0.44}, "film": {"formula": "HfSi2", "space_group": "Cmcm", "lattice_lengths_A": [3.649, 14.542, 3.638], "face": "(010)", "cells_in_the_ending": 1, "outer_planes_before_relaxing": "Si₂, Hf at 2.1 Å, Si at 2.9 Å", "on_the_relaxed_bare_face": "each element's outermost atom lies at a depth of 0.0 Å for Si and 2.2 Å for Hf", "note": "The lattice lengths are the unstrained crystal's, and the bare levels the strained film's.", "bare_work_function_eV": 5.41}, "fit": "5 cells of HfSi₂(010) on 4 of Ba₂SnO₄(001), with [201] along [010], in 68.7 Å² and 144 atoms; the film is strained by +1.9% and +1.6% in the plane and −1.1% along its normal", "values": {"electron_barrier_eV": 1.72, "hole_barrier_eV": 2.71, "work_of_separation_J_per_m2": 1.18, "shortest_distance_across_A": 1.63, "interface_dipole_eV": 3.25}, "standard_errors": {}, "definitions": {"electron_barrier_eV": "The substrate's conduction edge less the Fermi level.", "hole_barrier_eV": "The Fermi level less the substrate's valence edge.", "work_of_separation_J_per_m2": "The energy to part the interface into two relaxed slabs, with the film still strained.", "shortest_distance_across_A": "The shortest distance between an atom of the substrate and one of the film.", "interface_dipole_eV": "How far joining raises the film's levels against the substrate's, from where a common vacuum level puts them."}, "search": ["the learned potential PET-MAD, with D3's dispersion, relaxed 30 placings of 3 pairs of endings, and has a work of separation of 1.02 J/m² for this one", "Ba₂SnO₄ ends, before relaxing and in one cell of its face, in BaO, SnO₂ at 2.1 Å", "HfSi₂ ends, before relaxing and in one cell of its face, in Si₂, Hf at 2.1 Å, Si at 2.9 Å"], "other_endings": ["in the same DFT with HfSi₂ ending in Hf, Si at 0.8 Å, Si at 2.3 Å, which ranks 0.12 J/m² behind: electron barrier 0.79 eV, hole barrier 3.64 eV, dipole +2.49 eV and work of separation 1.06 J/m², with a bare work function of 3.71 eV for HfSi₂ and Hf–O nearest across (its joined cell's furthest atom, of O, moved 1.30 Å; less sure, for a rearranged joined cell and the start of a reaction or of mixing)", "in the same DFT with HfSi₂ ending in Si, Hf at 0.8 Å, Si₂ at 2.9 Å, which ranks 0.20 J/m² behind: electron barrier 0.49 eV, hole barrier 3.93 eV, dipole +3.31 eV and work of separation 0.83 J/m², with a bare work function of 4.24 eV for HfSi₂ and Si–O nearest across (its joined cell's furthest atom, of Si, moved 0.70 Å)"], "bonding": "shortest distance across 1.63 Å (Si–O, the film's atom first); contacts within 1.17 times their covalent radii and 0.7 Å of both atoms' shortest: Si–O 1.5 per nm² at 1.63 Å, Si–Ba 10.2 per nm² at 3.47–3.71 Å", "structure": {"cell_A": [[8.288, 0.0, 0.0], [0.0, 8.288, 0.0], [0.0, 0.0, 46.08]], "symbols": "O Ba Sn O O Ba O O Ba Sn O O Ba O O Ba Sn O O Ba O O Ba Sn O O Ba O O Ba Sn O O Ba O O Ba Sn O O Ba O O Ba Sn O O Ba O O Ba Sn O O Ba O O Ba Sn O O Ba O O Ba Sn O O Ba O O Ba Sn O O Ba O O Ba Sn O O Ba O Hf Si Si Hf Si Si Hf Si Si Hf Si Si Hf Si Si Hf Si Si Hf Si Si Hf Si Si Hf Si Si Hf Si Si Hf Si Si Hf Si Si Hf Si Si Hf Si Si Hf Si Si Hf Si Si Hf Si Si Hf Si Si Hf Si Si Hf Si Si", "substrate_atoms": 84, "positions_from_the_learned_potential_A": [[8.28, 0.0, 6.76], [2.07, 2.07, 6.86], [8.28, 0.0, 8.8], [2.07, 0.0, 8.8], [8.29, 2.07, 8.8], [2.07, 2.07, 10.74], [8.29, 0.0, 10.87], [2.07, 2.07, 13.36], [0.0, 0.0, 13.49], [2.07, 2.07, 15.44], [0.0, 2.07, 15.44], [2.07, 0.0, 15.44], [4.14, 4.14, 17.38], [2.07, 2.07, 17.51], [0.01, 8.28, 20.0], [2.04, 2.04, 20.14], [0.0, 0.0, 22.08], [2.08, 0.01, 22.06], [8.28, 2.07, 22.05], [2.04, 2.03, 24.15], [4.01, 4.12, 25.22], [8.28, 4.15, 6.76], [2.07, 6.22, 6.86], [8.28, 4.14, 8.8], [2.07, 4.14, 8.8], [8.29, 6.22, 8.8], [2.07, 6.22, 10.74], [8.29, 4.15, 10.87], [2.07, 6.22, 13.36], [0.0, 4.14, 13.49], [2.07, 6.22, 15.44], [0.0, 6.22, 15.44], [2.07, 4.14, 15.44], [4.14, 8.29, 17.38], [2.07, 6.22, 17.51], [8.28, 4.15, 20.07], [2.04, 6.25, 20.14], [0.0, 4.15, 22.13], [2.15, 4.13, 22.2], [0.01, 6.22, 22.06], [2.01, 6.25, 24.16], [4.17, 8.29, 24.1], [4.14, 0.0, 6.76], [6.22, 2.07, 6.86], [4.14, 0.0, 8.8], [6.21, 0.0, 8.8], [4.14, 2.07, 8.8], [6.21, 2.07, 10.74], [4.14, 0.0, 10.87], [6.22, 2.07, 13.36], [4.14, 0.0, 13.49], [6.22, 2.07, 15.44], [4.14, 2.07, 15.44], [6.22, 0.0, 15.44], [8.29, 4.14, 17.38], [6.22, 2.07, 17.51], [4.14, 0.0, 20.06], [6.25, 2.04, 20.14], [4.15, 0.0, 22.12], [6.22, 8.28, 22.03], [4.16, 2.14, 22.21], [6.3, 2.02, 24.16], [0.02, 4.14, 24.12], [4.14, 4.15, 6.76], [6.22, 6.22, 6.86], [4.14, 4.14, 8.8], [6.21, 4.14, 8.8], [4.14, 6.22, 8.8], [6.21, 6.22, 10.74], [4.14, 4.15, 10.87], [6.22, 6.22, 13.36], [4.14, 4.14, 13.49], [6.22, 6.22, 15.44], [4.14, 6.22, 15.44], [6.22, 4.14, 15.44], [8.29, 8.29, 17.38], [6.22, 6.22, 17.51], [4.16, 4.14, 19.91], [6.25, 6.25, 20.14], [4.15, 4.14, 21.9], [6.15, 4.16, 22.23], [4.14, 6.14, 22.21], [6.26, 6.31, 24.15], [8.27, 0.01, 24.11], [7.3, 1.63, 39.32], [1.5, 0.8, 39.14], [0.68, 2.46, 37.35], [8.14, 8.26, 36.55], [1.5, 0.8, 34.49], [2.34, 3.29, 34.5], [0.68, 2.46, 32.41], [3.18, 1.65, 31.66], [7.29, 1.62, 30.15], [1.48, 0.82, 29.53], [8.14, 8.27, 27.35], [0.65, 2.48, 27.4], [3.99, 8.26, 39.32], [6.47, 7.43, 39.14], [5.65, 0.8, 37.35], [4.82, 6.6, 36.55], [6.48, 7.43, 34.49], [7.31, 1.63, 34.5], [5.65, 0.8, 32.41], [8.14, 8.26, 31.71], [3.99, 8.26, 30.11], [6.49, 7.42, 29.52], [4.91, 6.63, 27.38], [5.73, 0.65, 27.34], [0.67, 6.6, 39.32], [3.16, 5.77, 39.14], [2.33, 7.43, 37.35], [1.51, 4.94, 36.55], [3.16, 5.77, 34.49], [3.99, 8.26, 34.5], [2.34, 7.43, 32.41], [4.8, 6.59, 31.66], [0.7, 6.61, 30.13], [3.16, 5.79, 29.36], [1.42, 4.86, 27.39], [2.28, 7.6, 27.37], [5.65, 4.94, 39.32], [8.13, 4.12, 39.14], [7.31, 5.77, 37.35], [6.48, 3.29, 36.55], [8.13, 4.12, 34.49], [0.68, 6.6, 34.5], [7.31, 5.78, 32.41], [1.53, 4.95, 31.67], [5.62, 4.93, 30.1], [8.14, 4.11, 29.52], [6.58, 3.38, 27.38], [7.39, 5.77, 27.43], [2.33, 3.29, 39.32], [4.82, 2.46, 39.14], [3.99, 4.11, 37.35], [3.16, 1.63, 36.55], [4.82, 2.46, 34.49], [5.65, 4.95, 34.5], [3.99, 4.12, 32.41], [6.46, 3.29, 31.68], [2.37, 3.31, 30.08], [4.83, 2.44, 29.35], [3.07, 1.6, 27.42], [4.15, 4.19, 26.83]], "relaxed_positions_A": [[8.28, 0.0, 6.76], [2.07, 2.07, 6.86], [8.28, 0.0, 8.8], [2.07, 0.0, 8.8], [8.29, 2.07, 8.8], [2.07, 2.07, 10.74], [8.29, 0.0, 10.87], [2.07, 2.07, 13.36], [0.0, 0.0, 13.49], [2.07, 2.07, 15.44], [0.0, 2.07, 15.44], [2.07, 0.0, 15.44], [4.14, 4.14, 17.38], [2.07, 2.07, 17.51], [0.11, 8.34, 19.97], [2.16, 2.12, 20.15], [0.13, 0.07, 22.03], [2.2, 0.06, 22.02], [8.43, 2.14, 22.02], [2.1, 2.08, 24.18], [4.41, 4.27, 24.68], [8.28, 4.15, 6.76], [2.07, 6.22, 6.86], [8.28, 4.14, 8.8], [2.07, 4.14, 8.8], [8.29, 6.22, 8.8], [2.07, 6.22, 10.74], [8.29, 4.15, 10.87], [2.07, 6.22, 13.36], [0.0, 4.14, 13.49], [2.07, 6.22, 15.44], [0.0, 6.22, 15.44], [2.07, 4.14, 15.44], [4.14, 8.29, 17.38], [2.07, 6.22, 17.51], [8.43, 4.21, 20.04], [2.16, 6.27, 20.15], [0.13, 4.21, 22.11], [2.26, 4.23, 22.22], [0.12, 6.28, 22.04], [2.17, 6.39, 24.13], [4.25, 8.34, 24.1], [4.14, 0.0, 6.76], [6.22, 2.07, 6.86], [4.14, 0.0, 8.8], [6.21, 0.0, 8.8], [4.14, 2.07, 8.8], [6.21, 2.07, 10.74], [4.14, 0.0, 10.87], [6.22, 2.07, 13.36], [4.14, 0.0, 13.49], [6.22, 2.07, 15.44], [4.14, 2.07, 15.44], [6.22, 0.0, 15.44], [8.29, 4.14, 17.38], [6.22, 2.07, 17.51], [4.27, 0.08, 20.04], [6.33, 2.11, 20.15], [4.26, 0.07, 22.11], [6.34, 8.36, 22.04], [4.26, 2.2, 22.19], [6.43, 2.04, 24.12], [0.1, 4.19, 24.1], [4.14, 4.15, 6.76], [6.22, 6.22, 6.86], [4.14, 4.14, 8.8], [6.21, 4.14, 8.8], [4.14, 6.22, 8.8], [6.21, 6.22, 10.74], [4.14, 4.15, 10.87], [6.22, 6.22, 13.36], [4.14, 4.14, 13.49], [6.22, 6.22, 15.44], [4.14, 6.22, 15.44], [6.22, 4.14, 15.44], [8.29, 8.29, 17.38], [6.22, 6.22, 17.51], [4.23, 4.19, 19.95], [6.33, 6.28, 20.15], [4.27, 4.21, 21.98], [6.29, 4.2, 22.12], [4.29, 6.23, 22.15], [6.48, 6.38, 24.12], [8.44, 0.09, 24.04], [6.25, 1.02, 39.48], [0.44, 0.19, 39.3], [-0.38, 1.85, 37.51], [7.08, 7.65, 36.72], [0.45, 0.19, 34.65], [1.28, 2.68, 34.66], [-0.38, 1.85, 32.57], [2.1, 1.04, 31.8], [6.26, 1.01, 30.3], [0.44, 0.17, 29.57], [7.03, 7.65, 27.45], [-0.31, 1.95, 27.44], [2.93, 7.65, 39.48], [5.42, 6.82, 39.3], [4.59, 0.19, 37.51], [3.76, 5.99, 36.72], [5.42, 6.82, 34.65], [6.25, 1.02, 34.66], [4.59, 0.19, 32.57], [7.09, 7.66, 31.85], [2.93, 7.65, 30.29], [5.44, 6.82, 29.63], [3.65, 6.17, 27.52], [4.67, 0.11, 27.47], [-0.38, 5.99, 39.48], [2.1, 5.17, 39.3], [1.28, 6.82, 37.51], [0.45, 4.34, 36.72], [2.1, 5.16, 34.65], [2.94, 7.65, 34.66], [1.28, 6.82, 32.57], [3.77, 5.97, 31.81], [-0.39, 5.99, 30.3], [2.07, 5.21, 29.63], [0.43, 4.33, 27.51], [1.25, 6.78, 27.46], [4.59, 4.34, 39.48], [7.07, 3.51, 39.3], [6.25, 5.16, 37.51], [5.42, 2.68, 36.72], [7.08, 3.51, 34.65], [-0.38, 5.99, 34.66], [6.25, 5.17, 32.57], [0.46, 4.32, 31.83], [4.54, 4.31, 30.15], [7.06, 3.51, 29.64], [5.55, 2.5, 27.47], [6.54, 5.27, 27.51], [1.27, 2.68, 39.48], [3.76, 1.85, 39.3], [2.93, 3.51, 37.51], [2.1, 1.02, 36.72], [3.76, 1.85, 34.65], [4.59, 4.34, 34.66], [2.94, 3.51, 32.57], [5.4, 2.69, 31.79], [1.31, 2.69, 30.16], [3.77, 1.77, 29.54], [2.08, 0.82, 27.42], [4.69, 4.38, 26.28]], "largest_force_eV_per_A": 0.026}, "notes_on_the_results": {"warnings": ["The joined cell has rearranged, moving an atom of Si in HfSi₂ by 2.3 Å, and another search could end elsewhere.", "The crystals have begun to react or mix, and the values include that. These atoms have lost at least half of their shortest bonds to their own crystal, and are bonded to the other: 1 O of Ba₂SnO₄ (from Sn to Si) and 1 Si of HfSi₂ (from Hf to O)."]}, "run_times": ["structure search with the learned potential PET-MAD and D3 (144 atoms): 268 s on 16 vCPUs (AMD EPYC).", "r²SCAN+rVV10 potentials and edges of a bulk crystal in our DFT code (7 atoms): 5 s on 16 vCPUs (AMD EPYC).", "HSE06 band edges of a bulk crystal in our DFT code (7 atoms): 8 s on 16 vCPUs (Intel Xeon).", "r²SCAN+rVV10 relaxation of a slab in our DFT code, 2 runs (144 atoms): 2,245 to 2,261 s each on 16 vCPUs (Intel Xeon).", "r²SCAN+rVV10 single point of a slab in our DFT code, 7 runs (60 to 144 atoms): 39 to 930 s each on 16 vCPUs (AMD EPYC, Intel Xeon).", "r²SCAN+rVV10 relaxation of a slab in our DFT code, 6 runs (60 to 144 atoms): 43 to 3,053 s each on 16 vCPUs (AMD EPYC, Intel Xeon)."]}